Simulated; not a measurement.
{"formula": "LiHCO3", "space_group": "P-1", "property": "Bader charges", "method": {"name": "r²SCAN+rVV10, with Bader's analysis of the density", "program": "our DFT code", "known_error": "In our tests on over 100 crystals, our DFT code's and VASP's mean charges of an element differed by 0.01 e in the median, and by about 0.3 e at most, in perchlorates, where our DFT code's match a calculation with all the electrons."}, "notes": ["Sites are numbered by element in the order of the structure's list, and are given only where an element's atoms differ by 0.05 e or more.", "A Bader charge is not an oxidation state: in a salt it's usually smaller, and in an alloy it also counts how the atoms share the space.", "Our own script averages the atoms' charges, and gives any maximum of the density on a bond between two like atoms of a non-metal or metalloid to those atoms.", "The remaining notes are on the crystal's structure and ground state.", "The gap in r²SCAN+rVV10 is typically 20 to 30% too narrow, by our tests."], "structure": {"cell": {"a": 3.222, "b": 5.346, "c": 7.296, "alpha": 111.29, "beta": 102.99, "gamma": 81.61}, "sites": [["Li", "2i", 0.1818, 0.1871, 0.3638], ["H", "2i", 0.0901, 0.7107, 0.0356], ["C", "2i", 0.1608, 0.6424, 0.2872], ["O", "2i", 0.1822, 0.8038, 0.1859], ["O", "2i", 0.0487, 0.4061, 0.1919], ["O", "2i", 0.2544, 0.7431, 0.4746]], "relaxed_in": "r²SCAN+rVV10", "starting_structure": "a guess, made by putting other elements into another crystal's structure, and relaxing or resizing it with learned potentials"}, "values": {"mean_charges_e": {"Li": 0.91, "H": 0.67, "C": 2.38, "O": -1.32}, "charges_of_unlike_sites_e": {"O1": -1.27, "O2": -1.32, "O3": -1.37}, "mean_basin_volumes_Å3": {"Li": 3.1, "H": 1.3, "C": 3.0, "O": 16.1}}, "ground_state": {"method": "r²SCAN+rVV10", "program": "our DFT code", "energy_above_hull_meV_per_atom": 0, "magnetic_order": "none"}, "repeats": [{"of": "Bader's analysis", "report": ["The program critic2 divided VASP's r²SCAN+rVV10 density of our DFT code's structure among the atoms by Bader's method.", "Bader charges, in e, as each element's mean: Li +0.91, H +0.69, C +2.38 and O −1.33.", "Where an element's atoms differ, their charges by site are: O1 −1.30, O2 −1.32 and O3 −1.36."]}], "notes_on_the_results": {"notes": ["The basins leave out 2% of the cell, where the density is under 0.001 electrons per bohr³."]}, "run_times": {"this_property": ["Our DFT code, r²SCAN+rVV10 single point with Bader charges (12 atoms, 420 k-points): 7 s on 16 vCPUs (AMD EPYC)."]}}